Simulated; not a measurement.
{"solid": "TiBr3", "about": "A crystal that was tested as a rival to conductors in their atomic layer deposition. It may be unstable, or no solid at these temperatures. It was relaxed from 2 structures of databases, of which the lowest goes on, with no shaking. No other forms were searched, so this needn't be the lowest or the usual one.", "method": "Plane-wave PAW DFT, with no Hubbard U or spin–orbit coupling. rev-vdW-DF2 made the structures, and the other functionals are single points on those. Each energy had a search for lower electronic states, and is extrapolated to no smearing. optB88-vdW is close kin to rev-vdW-DF2, so their agreement shows little, and RPBE has no dispersion, which leaves layered and molecular crystals strained or unbound. Every functional's thermal terms come from rev-vdW-DF2's harmonic phonons (by phonopy), at a fixed volume, with no electronic, magnetic or configurational entropy. Melting, sublimation and other changes of phase are ignored.", "lab_check": "This sort of solid hasn't been checked against measurements here.", "formation_in_eV_an_atom": {"from": "solid Ti and Br₂ as an ideal gas at 1 bar", "static_energy": {"rev-vdW-DF2": -1.476, "r²SCAN+rVV10": -1.674, "optB88-vdW": -1.556, "RPBE": -1.179}, "agreement_on_that": "The methods agree on the sign, and range over 0.49 eV an atom, or 34% of their mean.", "enthalpy_at_298_K": {"rev-vdW-DF2": -1.462, "r²SCAN+rVV10": -1.659, "optB88-vdW": -1.542, "RPBE": -1.164}, "free_energy_at_200_°C": {"rev-vdW-DF2": -1.182, "r²SCAN+rVV10": -1.379, "optB88-vdW": -1.261, "RPBE": -0.884}, "free_energy_at_300_°C": {"rev-vdW-DF2": -1.125, "r²SCAN+rVV10": -1.322, "optB88-vdW": -1.204, "RPBE": -0.827}, "free_energy_at_400_°C": {"rev-vdW-DF2": -1.068, "r²SCAN+rVV10": -1.266, "optB88-vdW": -1.148, "RPBE": -0.771}}, "in_rev-vdW-DF2": {"space_group": "R-3 (148)", "volume_in_Å³_an_atom": 27.23, "shortest_distances_in_Å": {"Br–Ti": 2.575}, "structure": {"cell": {"a_Å": 7.24, "b_Å": 7.24, "c_Å": 7.24, "alpha": 51.991, "beta": 51.991, "gamma": 51.991}, "fractional_positions": "Ti 0.3334 0.3334 0.3334; Ti 0.6666 0.6666 0.6666; Br 0.4216 0.7393 0.0800; Br 0.2607 0.9200 0.5784; Br 0.5784 0.2607 0.9200; Br 0.0800 0.4216 0.7393; Br 0.9200 0.5784 0.2607; Br 0.7393 0.0800 0.4216"}, "other_forms": [{"space_group": "P-1 (2)", "higher_by_eV_an_atom": 0.011}], "phonons": {"atoms_in_the_supercell": 32, "highest_in_cm⁻¹_with_no_LO–TO_splitting": 291, "zero_point_energy_in_eV_an_atom": 0.023, "entropy_at_298_K_in_J/K_a_mole_of_formula_units": 168.7}}, "Kohn–Sham_gap_in_eV_on_the_k-mesh,_which_can_miss_the_band_edges_or_a_crossing": {"rev-vdW-DF2": 0.0, "r²SCAN+rVV10": 0.44, "optB88-vdW": 0.0, "RPBE": 0.0}, "moments_in_μB": {"rev-vdW-DF2": {"largest_on_an_atom": 0.91, "net_a_formula_unit": 1.0}, "r²SCAN+rVV10": {"largest_on_an_atom": 0.93, "net_a_formula_unit": 1.0}, "optB88-vdW": {"largest_on_an_atom": 0.91, "net_a_formula_unit": 1.0}, "RPBE": {"largest_on_an_atom": 0.92, "net_a_formula_unit": 1.0}}, "doubts": ["Only collinear magnetic orders that fit this cell were searched. Without a U these functionals describe such a salt's open d shells poorly.", "Some of these results are doubtful; see the notes after them."], "notes_on_the_results": {"doubts": ["6.5% of its modes are imaginary, down to 137i cm⁻¹, so either this structure would distort or the supercell or its k-mesh is too small. They count as 50 cm⁻¹, which makes its entropy doubtful."]}, "run_times": ["rev-vdW-DF2 relaxation of a crystal, 3 runs (8 atoms): 7 to 11 s each on 16 vCPUs (AMD EPYC).", "rev-vdW-DF2 single point, with a search for lower electronic states, 3 runs (8 atoms): 14 to 88 s each on 16 vCPUs (AMD EPYC).", "r²SCAN+rVV10 single point, with a search for lower electronic states (8 atoms): 97 s on 16 vCPUs (AMD EPYC).", "optB88-vdW single point, with a search for lower electronic states (8 atoms): 29 s on 16 vCPUs (Intel Xeon).", "RPBE single point, with a search for lower electronic states (8 atoms): 13 s on 16 vCPUs (AMD EPYC).", "rev-vdW-DF2 forces for phonopy's finite displacements, in the DFT code (32 atoms): 171 s on 16 vCPUs (AMD EPYC)."]}